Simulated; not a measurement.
{"formula": "K2EuI4", "space_group": "Pbam", "property": "orbital make-up of the electronic states", "method": {"name": "r²SCAN+rVV10, with Löwdin's projections of the states", "program": "our DFT code", "known_error": "In our tests on 61 crystals, our DFT code and VASP agreed within 0.05 eV on a centre and 1 point on a share nine times in ten, but another choice of orbitals often changes a share by 10 to 60% of itself, and typically moves a centre by 0.1 eV, or by 0.3 for an early metal's d and 0.7 for a metal's p."}, "notes": ["Our DFT code projects the states on free atoms' orbitals, made orthogonal by Löwdin's method, and our own script averages over energy, so counts and shares are approximate.", "A shell's centre is the mean energy of the middle 80% of its filled states, over all its element's atoms, and its marks are the means around their 10% and 90% points. Its count includes its share of the bonds, so a formally empty shell has one too.", "Energies are from the valence-band top, and states are counted down to −12 eV, or −17 for K 3p, Eu 5d and I 5p. A shell may have gaps between its marks, so its centre is a mean and needn't be a level. Weight in a distant band can pull a mark far out, and the centre too.", "The shares of the highest filled and the lowest empty state are means over any states that are degenerate with them. Those within 0.3 eV can differ, since a flatter band nearby can outweigh that state.", "The rest of the states lies in shells that aren't named, such as most elements' outer s, or in no orbital, as between the atoms. Most metals' empty p shells aren't projected on, so their neighbours' counts and shares take in part of that weight.", "The d shell of Eu is wide enough to take in part of the neighbours' states, so its weight in the filled states can be too high.", "These states are calculated without spin–orbit coupling, which would split Eu 4f and I 5p.", "The remaining notes are on the crystal's structure and ground state.", "r²SCAN can make the volume of a compound of divalent Eu 5% too small.", "r²SCAN puts europium's filled 4f states too high, so the real gap may be much wider than r²SCAN's.", "With spin–orbit coupling a gap in r²SCAN+rVV10 is usually too narrow, so it needn't be nearer the real one than the gap without.", "r²SCAN+rVV10 can choose the wrong magnetic order, or give one to a crystal that really has none."], "caution": "The crystal's structure or ground state is in some doubt; see the notes after the results.", "values": {"filled_shells": {"K 3p": {"electrons_per_atom": 6.0, "centre_eV": -15.25, "lower_mark_eV": -15.3, "upper_mark_eV": -15.2}, "Eu 5d": {"electrons_per_atom": 1.2, "centre_eV": null, "lower_mark_eV": null, "upper_mark_eV": -3.4}, "Eu 4f": {"electrons_per_atom": 7.0, "centre_eV": -0.05, "lower_mark_eV": -0.1, "upper_mark_eV": 0.0}, "I 5p": {"electrons_per_atom": 5.5, "centre_eV": -3.65, "lower_mark_eV": -4.4, "upper_mark_eV": -3.0}}, "shares_within_0.3_eV_of_the_valence_band_top_percent": {"Eu 4f": 99, "I 5p": 1}, "shares_within_0.3_eV_of_the_conduction_band_bottom_percent": {"Eu 5d": 79, "I 5p": 4, "the rest": 17}, "shares_of_the_highest_filled_state_percent": {"Eu 4f": 97, "I 5p": 2}, "shares_of_the_lowest_empty_state_percent": {"Eu 5d": 63, "I 5p": 2, "the rest": 36}, "other_spins_edge_below_the_valence_band_top_eV": 2.71, "other_spins_edge_above_the_conduction_band_bottom_eV": 0.34, "top_and_bottom_have_opposite_spins": false}, "structure": {"cell": {"a": 8.736, "b": 14.356, "c": 4.85}, "sites": [["K", "4g", 0.0912, 0.3187, 0], ["Eu", "2b", 0, 0, 0.5], ["I", "4g", 0.24, 0.0484, 0], ["I", "4h", 0.1282, 0.7911, 0.5]], "relaxed_in": "r²SCAN+rVV10", "starting_structure": "a guess, made by putting other elements into another crystal's structure, and relaxing or resizing it with learned potentials"}, "ground_state": {"method": "r²SCAN+rVV10", "program": "our DFT code", "energy_above_hull_meV_per_atom": 3, "magnetic_order": "ferromagnetic", "kind_of_order_is_decided_in_this_method": false}, "notes_on_the_results": {"notes": ["Part of Eu 5d lies far down, among the s bands, which pull its lower mark down to −13.7 eV, and can pull its centre too, which comes out at −5.44 eV, so neither is given as a value.", "The highest energy at which K 3p holds most of the states is −15.17 eV, and the next band begins 1.10 eV above that.", "The remaining notes are on the crystal's structure and ground state.", "The magnetic order is undecided, since the lowest states are too close to rank with confidence.", "The gap depends on the order: in r²SCAN+rVV10 and on the same k-points, another state, with opposed spins and no net moment, has a gap that is 0.07 eV wider."]}, "run_times": {"this_property": ["Our DFT code, r²SCAN+rVV10 single point with density of states (14 atoms, 45 k-points, 336-point k-mesh for the density of states, spin-polarised): 1.8 min on 16 vCPUs (Intel Xeon)."]}}